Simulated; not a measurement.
{"property": "ideal tensile strength", "host": "Ru", "host_structure": "hcp", "load": "tension along [0 0 0 1]", "guest": "Ag on 1 of 16 Ru sites", "cell": "Ru15Ag", "series": ["The ideal strength of hcp Ru in tension along [0 0 0 1], with a guest on 1 of 16 Ru sites", "The ideal strength of hcp Ru in tension along [0 0 0 1], by its share of Ag on Ru sites"], "definition": "The crystal is stretched along [0 0 0 1], which is z, with its atoms and the other five stresses relaxed. The x axis is along [2 -1 -1 0]. The guests form an ordered, neutral superlattice, whether or not so much would dissolve. Its planes of guests can set the peak, so a random solution's strength may be quite different. The ideal strength is the first peak of the true stress against the engineering strain, along a path that keeps the cell's periodicity and the symmetry that the load leaves. It is an upper bound for a crystal with no defects, and real ones usually fail far below it.", "method": "r²SCAN, PBEsol and RPBE each relaxed the crystal and followed its own path, in VASP 6.6.1 (a patched build), in a cell of 16 atoms with 486 k-points and Methfessel–Paxton smearing of 0.2 eV. All values are from plane waves to 600 eV and the PAW datasets Ru_sv_GW and Ag_sv_GW. Stresses were corrected for the basis's Pulay stress. An optimiser of ours relaxed whatever the load's symmetry leaves free, until what was left should change the stress by about 1% or 0.02 GPa, though a point, even the peak, can be some 6% high where the crystal is about to give way. The highest point was then nudged, within that symmetry, and relaxed again more tightly. A fall of under 2% or 0.12 GPa isn't counted as a peak. The peak is the highest calculated point, so its strain can be off by half a step, and its stress can be about 2% low. The runs had no spin. With no load, the cell was also relaxed from a shake, which found nothing over 0.015 eV lower. The pure host that it's compared with was followed in the same supercell, with only the symmetry of the guest's site, so that it too can give way by a soft phonon that those allow. The pure host's path, on its own usual k-mesh, was tested near its highest stress, and further back if it was unstable there. The test took the phonons by finite displacements (Phonopy), at the 18 wavevectors of a supercell of 36 atoms with 216 k-points, and long waves in every direction from the elastic constants under that stress. It misses instabilities at other wavevectors, and any that has healed by that strain. Wavevectors are in the conventional cell's reciprocal vectors. There is no spin–orbit coupling, zero-point motion or temperature.", "known_errors": "Values of this sort haven't been checked against measurements. In a sample of cases, a finer k-mesh with less smearing moved most peaks by under 1%, but several metals' by up to 7%. Where a curve pauses, the mesh can also decide whether that pause counts as the first peak, and so change the value severalfold. Single points in a second code, our DFT code, on the same structures gave most peak stresses within 2%, and all over 1 GPa within 6%. A metal's first slope is less certain than its peak. In tests of a metal with a guest, the finer mesh moved changes from the pure host of under 20% by up to 2 percentage points, so a smaller change means little.", "doubts": ["Some of these results are doubtful; see the notes after them."], "peak_stress_GPa": {"r2SCAN": 31.6, "PBEsol": 34.7, "RPBE": 28.3}, "agreement": "The methods span 6.4 GPa, or 20% of their mean size.", "strain_at_the_peak_percent": {"r2SCAN": 15.0, "PBEsol": 15.0, "RPBE": 15.0}, "how_the_path_ends": {"r2SCAN, PBEsol and RPBE": "The stress passes through a smooth peak."}, "earlier_instability": "Whether a distortion that the path forbids sets in earlier wasn't tested. In r²SCAN, in the pure host, the path becomes unstable at about 7.2% strain and 34.7 GPa, which is 65% of its highest stress of 53.2 in its own cell, by a soft phonon at q = (0, 0.333, 0). So the guest's cell may not reach its peak either.", "pure_host_peak_stress_on_the_same_k_points_GPa": {"r2SCAN": 45.5, "PBEsol": 47.7, "RPBE": 39.8}, "change_from_the_pure_host_percent": {"r2SCAN": -30.6, "PBEsol": -27.2, "RPBE": -28.9}, "agreement_on_the_change": "The methods agree on the sign. They span 3.4 percentage points, or 12% of their mean size.", "unstrained_crystal": {"space_group": "P-6m2 (187)", "conventional_cell_to_which_the_indices_refer_as_a_mean_over_the_supercell": {"r2SCAN": {"a_ang": 2.714, "c_ang": 4.29, "gamma": 120.0}, "PBEsol": {"a_ang": 2.7, "c_ang": 4.275, "gamma": 120.0}, "RPBE": {"a_ang": 2.746, "c_ang": 4.344, "gamma": 120.0}}, "volume_that_the_guest_adds_good_to_about_1_r2SCAN_ang3": 3.1, "structure_r2SCAN": {"cell_ang": [[5.427, 0.0, 0.0], [-2.714, 4.7, 0.0], [0.0, 0.0, 8.581]], "atoms_ang": ["Ru 1.365 0.779 3.277", "Ru 0.000 1.567 5.363", "Ru 1.365 0.779 7.449", "Ru -1.351 3.920 1.073", "Ru 0.000 3.143 3.277", "Ru -1.367 3.911 5.363", "Ru 0.000 3.143 7.449", "Ru 2.714 1.560 1.073", "Ru 4.062 0.779 3.277", "Ru 2.714 1.579 5.363", "Ru 4.062 0.779 7.449", "Ru 1.351 3.920 1.073", "Ru 2.714 3.134 3.216", "Ru 1.367 3.911 5.363", "Ru 2.714 3.134 7.510", "Ag 0.000 1.567 1.073"]}}, "path_r2SCAN": {"columns": ["strain_percent", "stress_GPa", "energy_meV_per_atom", "volume_change_percent", "strain_along_x_percent", "strain_along_y_percent", "the_Ru–Ru_bond_that_stretches_most_ang"], "rows": ["0.0 | -0.01 | 0.0 | 0.0 | 0.0 | 0.0 | 2.651", "1.0 | 5.02 | 2.1 | 0.5 | -0.2 | -0.2 | 2.666", "2.5 | 12.0 | 12.8 | 1.3 | -0.6 | -0.6 | 2.69", "5.0 | 21.8 | 48.4 | 2.8 | -1.0 | -1.0 | 2.738", "7.5 | 28.3 | 101.1 | 4.3 | -1.5 | -1.5 | 2.816", "8.8 | 30.2 | 131.4 | 5.1 | -1.7 | -1.7 | 2.872", "10.0 | 30.7 | 162.9 | 5.8 | -1.9 | -1.9 | 2.944", "12.5 | 31.5 | 226.7 | 7.3 | -2.4 | -2.4 | 3.042", "15.0 | 31.6 | 290.5 | 8.7 | -2.8 | -2.8 | 3.13", "17.5 | 31.3 | 353.8 | 10.2 | -3.2 | -3.2 | 3.205", "20.0 | 30.2 | 415.3 | 11.6 | -3.6 | -3.6 | 3.29"]}, "path_PBEsol_strain_percent_and_stress_GPa": "0.0 0.01; 1.0 5.23; 2.5 12.5; 5.0 22.8; 7.5 30.5; 10.0 33.7; 12.5 34.7; 15.0 34.7; 17.5 34.3; 20.0 33.3", "path_RPBE_strain_percent_and_stress_GPa": "0.0 0.0; 1.0 4.44; 2.5 10.5; 5.0 19.2; 7.5 25.1; 10.0 27.5; 12.5 28.3; 15.0 28.3; 17.5 28.1; 20.0 26.9", "at_the_highest_stress_r2SCAN": {"space_group": "P-6m2 (187)", "stresses_xx_yy_zz_yz_xz_xy_GPa_tension_positive": [-0.01, -0.01, 31.6, 0.0, 0.0, 0.0], "bonds_in_the_cell_with_their_lengths_unstrained_and_here_ang": ["6 Ru–Ru: 2.65 to 3.13", "12 Ru–Ru: 2.70 to 3.13", "6 Ru–Ag: 2.71 to 3.14", "12 Ru–Ru: 2.61 to 2.68", "6 Ru–Ru: 2.61 to 2.66", "6 Ru–Ru: 2.66 to 2.68", "3 Ru–Ru: 2.73 to 2.72", "5 more sets", "6 Ru–Ru: 2.73 to 2.63", "3 Ru–Ru: 2.70 to 2.58", "3 Ru–Ru: 2.69 to 2.56"], "structure": {"cell_ang": [[5.277, 0.0, 0.0], [-2.638, 4.57, 0.0], [0.0, 0.0, 9.868]], "atoms_ang": ["Ru 1.315 0.764 3.980", "Ru 0.000 1.523 6.167", "Ru 1.315 0.764 8.354", "Ru -1.288 3.826 1.233", "Ru 0.000 3.042 3.980", "Ru -1.359 3.785 6.167", "Ru 0.000 3.042 8.354", "Ru 2.638 1.487 1.233", "Ru 3.962 0.764 3.980", "Ru 2.638 1.570 6.167", "Ru 3.962 0.764 8.354", "Ru 1.288 3.826 1.233", "Ru 2.638 3.047 3.408", "Ru 1.359 3.785 6.167", "Ru 2.638 3.047 8.927", "Ag 0.000 1.523 1.233"]}}, "notes_on_the_results": {"doubts": ["At the highest stress, r²SCAN has a state with moments of up to 0.38 μB that is 2.5 meV an atom lower. On the same structure its stress is about 31.4 GPa, against 31.6 without spin."]}, "run_times": ["r²SCAN relaxation of the crystal, in VASP, 2 runs (2 atoms): 38 to 491 s each on 16 vCPUs (AMD EPYC).", "r²SCAN relaxations of the crystal with its guest, in VASP (16 atoms): 4,210 s on 32 vCPUs (AMD EPYC).", "r²SCAN relaxations along the path, in VASP, 12 runs (16 atoms): 1,242 to 1,973 s each on 32 vCPUs (AMD EPYC, Intel Xeon).", "r²SCAN relaxations along the path, in VASP (2 atoms): 994 s on 16 vCPUs (AMD EPYC).", "r²SCAN phonons and stiffness of the unstrained crystal, in VASP (36 atoms): 9,406 s on 32 vCPUs (AMD EPYC).", "r²SCAN phonons and stiffness of the strained crystal, in VASP, 4 runs (36 atoms): 5,567 to 13,178 s each on 32 vCPUs (AMD EPYC, Intel Xeon).", "r²SCAN relaxation of the crystal, in VASP (16 atoms): 401 s on 32 vCPUs (Intel Xeon).", "r²SCAN single point at the peak, and a trial of moments, in VASP (16 atoms): 2,613 s on 32 vCPUs (AMD EPYC).", "PBEsol relaxation of the crystal, in VASP, 2 runs (16 atoms): 425 to 711 s each on 32 vCPUs (AMD EPYC, Intel Xeon).", "PBEsol relaxations along the path, in VASP, 9 runs (16 atoms): 1,251 to 1,646 s each on 32 vCPUs (AMD EPYC).", "RPBE relaxation of the crystal, in VASP, 2 runs (16 atoms): 313 to 886 s each on 32 vCPUs (AMD EPYC).", "RPBE relaxations along the path, in VASP, 9 runs (16 atoms): 985 to 1,871 s each on 32 vCPUs (AMD EPYC, Intel Xeon)."]}